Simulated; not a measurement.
{"formula": "La2In3", "space_group": "Fdd2", "property": "plasma frequency and Fermi velocity", "method": {"name": "r²SCAN", "program": "The DFT code and BoltzTraP2 26.3.1", "known_error": "In our tests on 28 metals, its plasma frequencies missed the measured ones by 13% in the median and were mostly too high, most of all in the magnets Fe and FeSn, at 1.7 and 2.6 times the measured."}, "notes": ["BoltzTraP2 interpolated the bands from 804 irreducible k-points. The sums over the Fermi surface are at 300 K, without spin–orbit coupling. The plasma frequency is Drude's, unscreened. All electrons are taken to have one mean free path λ, which isn't calculated. Correlations that make electrons heavier are left out."], "structure": {"cell": {"a": 11.242, "b": 16.574, "c": 6.414}, "sites": [["La", "16b", 0.0756, 0.1988, 0], ["In", "8a", 0, 0, 0.1702], ["In", "16b", 0.0687, 0.1189, 0.5066]], "relaxed_in": "r²SCAN", "starting_structure": "a guess, made by putting other elements into a known structure and scaling its cell"}, "values": {"plasma_frequency_eV": 2.07, "rms_fermi_velocity_1e5_m_per_s": 2.44, "resistivity_times_mean_free_path_1e-16_ohm_m2": 30.6, "lowest_plasma_frequency_eV": 1.51, "highest_plasma_frequency_eV": 2.34, "resistivity_times_mean_free_path_along_best_axis_1e-16_ohm_m2": 25.1, "resistivity_times_mean_free_path_along_worst_axis_1e-16_ohm_m2": 49.1}, "ground_state": {"method": "r²SCAN", "program": "dft", "energy_above_hull_meV_per_atom": 26, "magnetic_order": "none"}, "notes_on_the_results": {"notes": ["The plasma frequency is 2.34 eV along c, 2.26 along a and 1.51 along b, with a root mean square of 2.07. On their own k-mesh, these sums have 0.82 states per eV and atom at the Fermi level.", "The resistivity times λ is 25.1 × 10⁻¹⁶ Ω m² along c, 26.4 along a and 49.1 along b, with a harmonic mean of 30.6."]}, "run_times": {"this_property": ["r²SCAN single point with band energies, 7 runs (10 atoms, 144 k-points): from 9 s (bands at 51 k-points) to 47 s (bands at 320 k-points) on 16 vCPUs, summing to 3.2 min.", "BoltzTraP2, band interpolation and Boltzmann transport, 4 runs (10 atoms, 6 bands): from 3 s (51 irreducible k-points) to 5 s (804 irreducible k-points) on 4 vCPUs (AMD EPYC), summing to 14 s.", "Together these used 53 vCPU-minutes."]}}